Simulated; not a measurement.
{"material": "P6₃mc CdSe(10-10) on P4/nmm BaHCl(001)", "family": "junctions of semiconductors and insulators", "design": {"substrate": "BaHCl", "film": "CdSe", "fit": 1}, "method": "One abrupt interface between two stoichiometric slabs in vacuum, at 0 K, with the film strained to the substrate. Indices are on the axes of each space group's standard setting. Each crystal was relaxed beforehand in r²SCAN+rVV10 in VASP. The learned potential PET-MAD ranked its faces and endings, and with D3 chose the arrangement, and but for magnetic metals and some other magnets set the film's thinning and inner displacements and each slab's far face, which DFT holds as they are. r²SCAN+rVV10 in our DFT code (PAW, 480 eV, dipole correction) relaxed up to 6 Å on each side of the interface, and the same atoms of each slab alone, for up to three pairs of endings. The values are those of the pair with the highest work of separation less the cost of its two cuts, which is the potential's less what the bare slabs gain in DFT. Band edges are those of the unstrained bulk crystals in HSE06, plus any spin–orbit shift from r²SCAN in VASP, lined up by the atoms' potentials in each slab's middle, and followed to the interface along any field there.", "check_against_measurements": {"summary": "The valence offsets were compared with published measurements on 103 pairs, whatever face was measured, and the conduction offsets on 40, many of them derived from measured gaps. They were 0.91 and 0.93 eV off (root mean square). Half of the valence offsets were within 0.38 eV, but 19 missed by over 1 eV, and the worst by 3.9 eV. Sorted afterwards, those with a face that is said to be made neutral by a partly filled plane, or with a warning of a field, did no better than predicting no change, and those with a gap of over 6 eV were about 1.2 eV off. The work and the dipole are unchecked. About a fifth of the library was added after this comparison: most of its magnets, ordered alloys and semimetals, every crystal of over 24 atoms, and those with Pr, Nd or a noble gas.", "properties": {"valence offset": {"bar": "missed, with a mean error in a change of 0.92 eV, against a bar of 0.35 and 1.76 for predicting no change", "least_change_taken_as_resolved": "0.95 eV"}, "conduction offset": {"bar": "missed, with a mean error in a change of 0.70 eV, against a bar of 0.35 and 1.42 for predicting no change", "least_change_taken_as_resolved": "0.95 eV"}}}, "warnings": ["Nothing tests how far the two crystals would react in time, or whether this interface could be grown. Other faces, endings or oxygen contents can give very different values."], "substrate": {"formula": "BaHCl", "space_group": "P4/nmm", "lattice_lengths_A": [4.369, 4.369, 7.188], "face": "(001)", "cells_in_the_ending": 1, "outer_planes_before_relaxing": "Cl, Ba at 1.0 Å, H₂ at 2.5 Å", "on_the_relaxed_bare_face": "each element's outermost atom lies at a depth of 0.0 Å for Cl, 1.0 Å for Ba and 2.5 Å for H", "hse06_gap_eV": 4.43, "r2scan_rvv10_gap_without_spin_orbit_coupling_eV": 3.65, "spin_orbit_coupling_included": true, "bare_ionisation_energy_eV": 6.4, "bare_electron_affinity_eV": 1.97}, "film": {"formula": "CdSe", "space_group": "P6_3mc", "lattice_lengths_A": [4.328, 4.328, 7.049], "face": "(10-10)", "cells_in_the_ending": 1, "outer_planes_before_relaxing": "CdSe, CdSe at 1.2 Å", "on_the_relaxed_bare_face": "each element's outermost atom lies at a depth of 0.0 Å for Se and 0.8 Å for Cd", "note": "The lattice lengths are the unstrained crystal's, and the bare levels the strained film's.", "hse06_gap_eV": 1.46, "r2scan_rvv10_gap_without_spin_orbit_coupling_eV": 1.08, "spin_orbit_coupling_included": true, "bare_ionisation_energy_eV": 6.21, "bare_electron_affinity_eV": 4.76}, "fit": "3 cells of CdSe(10-10) on 5 of BaHCl(001), with [1-210] along [100], in 95.4 Å² and 162 atoms; the film is strained by +3.3% and +0.9% in the plane and −2.0% along its normal", "values": {"valence_offset_eV": 0.29, "conduction_offset_eV": -2.69, "work_of_separation_J_per_m2": 0.28, "shortest_distance_across_A": 3.44, "interface_dipole_eV": 0.1, "alignment": "straddling (type I), with the lower conduction edge in CdSe and the higher valence edge in CdSe"}, "standard_errors": {}, "definitions": {"valence_offset_eV": "The film's valence edge less the substrate's.", "conduction_offset_eV": "The film's conduction edge less the substrate's.", "work_of_separation_J_per_m2": "The energy to part the interface into two relaxed slabs, with the film still strained.", "shortest_distance_across_A": "The shortest distance between an atom of the substrate and one of the film.", "interface_dipole_eV": "How far joining raises the film's levels against the substrate's, from where a common vacuum level puts them."}, "search": ["the learned potential PET-MAD, with D3's dispersion, relaxed 32 placings, and has a work of separation of 0.41 J/m² for this one", "BaHCl ends, before relaxing and in one cell of its face, in Cl, Ba at 1.0 Å, H₂ at 2.5 Å", "CdSe ends, before relaxing and in one cell of its face, in CdSe, CdSe at 1.2 Å"], "other_endings": [], "bonding": "shortest distance across 3.44 Å (Se–Ba, the film's atom first); contacts within 1.17 times their covalent radii and 0.7 Å of both atoms' shortest: Se–Ba 3.1 per nm² at 3.44–3.68 Å", "structure": {"cell_A": [[4.369, 0.0, 0.0], [0.0, 21.845, 0.0], [0.0, 0.0, 56.0]], "symbols": "Cl Ba H H Ba Cl Cl Ba H H Ba Cl Cl Ba H H Ba Cl Cl Ba H H Ba Cl Cl Ba H H Ba Cl Cl Ba H H Ba Cl Cl Ba H H Ba Cl Cl Ba H H Ba Cl Cl Ba H H Ba Cl Cl Ba H H Ba Cl Cl Ba H H Ba Cl Cl Ba H H Ba Cl Cl Ba H H Ba Cl Cl Ba H H Ba Cl Cl Ba H H Ba Cl Cd Se Cd Se Cd Se Cd Se Cd Se Cd Se Cd Se Cd Se Cd Se Cd Se Cd Se Cd Se Cd Se Cd Se Cd Se Cd Se Cd Se Cd Se Cd Se Cd Se Cd Se Cd Se Cd Se Cd Se Cd Se Cd Se Cd Se Cd Se Cd Se Cd Se Cd Se Cd Se Cd Se Cd Se Cd Se Cd Se", "substrate_atoms": 90, "positions_from_the_learned_potential_A": [[2.19, 0.0, 7.18], [0.0, 2.18, 8.22], [4.37, 21.84, 9.71], [2.18, 2.18, 9.71], [2.18, 0.0, 11.2], [0.0, 2.18, 12.19], [2.18, 0.0, 14.4], [0.0, 2.18, 15.39], [0.0, 0.0, 16.89], [2.18, 2.18, 16.89], [2.18, 0.0, 18.39], [0.0, 2.18, 19.38], [2.18, 0.0, 21.58], [4.37, 2.15, 22.61], [4.37, 21.83, 24.11], [2.18, 2.14, 24.03], [2.18, 0.01, 25.66], [4.37, 2.27, 26.47], [2.19, 4.37, 7.18], [0.0, 6.55, 8.22], [4.37, 4.37, 9.71], [2.18, 6.55, 9.71], [2.18, 4.37, 11.2], [0.0, 6.55, 12.19], [2.18, 4.37, 14.4], [0.0, 6.55, 15.39], [0.0, 4.37, 16.89], [2.18, 6.55, 16.89], [2.18, 4.37, 18.39], [0.0, 6.55, 19.38], [2.18, 4.37, 21.58], [4.37, 6.58, 22.64], [4.37, 4.34, 23.96], [2.18, 6.58, 24.04], [2.18, 4.34, 25.44], [4.37, 6.4, 26.32], [2.19, 8.74, 7.18], [0.0, 10.92, 8.22], [4.37, 8.73, 9.71], [2.18, 10.92, 9.71], [2.18, 8.74, 11.2], [0.0, 10.92, 12.19], [2.18, 8.74, 14.4], [0.0, 10.92, 15.39], [0.0, 8.74, 16.89], [2.18, 10.92, 16.89], [2.18, 8.74, 18.39], [0.0, 10.92, 19.38], [2.18, 8.74, 21.58], [0.0, 10.91, 22.69], [0.0, 8.74, 24.15], [2.18, 10.91, 24.15], [2.19, 8.69, 25.71], [0.0, 10.95, 26.62], [2.19, 13.11, 7.18], [0.0, 15.29, 8.22], [4.37, 13.1, 9.71], [2.18, 15.29, 9.71], [2.18, 13.11, 11.2], [0.0, 15.29, 12.19], [2.18, 13.11, 14.4], [0.0, 15.29, 15.39], [0.0, 13.11, 16.89], [2.18, 15.29, 16.89], [2.18, 13.11, 18.39], [0.0, 15.29, 19.38], [2.18, 13.11, 21.58], [4.37, 15.28, 22.64], [0.0, 13.09, 24.1], [2.18, 15.28, 24.02], [2.19, 13.16, 25.64], [4.37, 15.4, 26.23], [2.19, 17.48, 7.18], [0.0, 19.66, 8.22], [4.37, 17.47, 9.71], [2.18, 19.66, 9.71], [2.18, 17.48, 11.2], [0.0, 19.66, 12.19], [2.18, 17.48, 14.4], [0.0, 19.66, 15.39], [0.0, 17.48, 16.89], [2.18, 19.66, 16.89], [2.18, 17.48, 18.39], [0.0, 19.66, 19.38], [2.18, 17.48, 21.58], [4.37, 19.69, 22.61], [0.0, 17.52, 23.98], [2.18, 19.69, 24.06], [2.18, 17.49, 25.48], [4.37, 19.57, 26.54], [2.18, 15.89, 48.04], [2.18, 18.3, 48.82], [4.37, 19.02, 47.54], [4.36, 21.8, 47.49], [4.37, 15.42, 44.97], [4.37, 18.1, 45.01], [2.18, 19.02, 43.81], [2.18, 21.71, 43.82], [2.18, 15.38, 41.34], [2.18, 18.07, 41.33], [4.37, 19.02, 40.13], [4.37, 21.71, 40.15], [4.36, 15.38, 37.67], [4.37, 18.07, 37.65], [2.18, 19.02, 36.46], [2.18, 21.71, 36.47], [2.18, 15.38, 33.99], [2.18, 18.07, 33.98], [4.37, 19.04, 32.83], [4.37, 21.74, 32.75], [0.0, 15.33, 30.22], [4.37, 18.11, 30.29], [2.18, 19.46, 29.72], [2.19, 0.08, 29.03], [2.18, 8.6, 48.04], [2.18, 11.02, 48.82], [4.37, 11.74, 47.54], [4.36, 14.51, 47.49], [4.37, 8.13, 44.97], [4.37, 10.82, 45.01], [2.18, 11.74, 43.81], [2.18, 14.43, 43.82], [2.18, 8.1, 41.34], [2.18, 10.79, 41.33], [4.37, 11.74, 40.13], [4.37, 14.43, 40.15], [4.36, 8.1, 37.67], [4.37, 10.79, 37.65], [2.18, 11.74, 36.46], [2.18, 14.43, 36.47], [2.18, 8.1, 33.99], [2.18, 10.79, 33.98], [4.37, 11.83, 32.94], [4.37, 14.49, 32.76], [4.37, 8.16, 30.36], [4.36, 10.86, 30.44], [2.18, 12.12, 29.84], [2.19, 14.51, 28.95], [2.18, 1.32, 48.04], [2.18, 3.73, 48.82], [4.37, 4.46, 47.54], [4.36, 7.23, 47.49], [4.37, 0.85, 44.97], [4.37, 3.54, 45.01], [2.18, 4.46, 43.81], [2.18, 7.15, 43.82], [2.18, 0.82, 41.34], [2.18, 3.51, 41.33], [4.37, 4.46, 40.13], [4.37, 7.15, 40.15], [4.36, 0.82, 37.67], [4.37, 3.51, 37.65], [2.18, 4.46, 36.46], [2.18, 7.15, 36.47], [2.18, 0.82, 33.99], [2.18, 3.51, 33.98], [4.37, 4.47, 32.85], [4.37, 7.15, 32.81], [0.0, 0.9, 30.28], [4.37, 3.67, 30.26], [2.18, 5.05, 29.79], [2.18, 7.49, 29.04]], "relaxed_positions_A": [[2.19, 0.0, 7.18], [0.0, 2.18, 8.22], [4.37, 21.84, 9.71], [2.18, 2.18, 9.71], [2.18, 0.0, 11.2], [0.0, 2.18, 12.19], [2.18, 0.0, 14.4], [0.0, 2.18, 15.39], [0.0, 0.0, 16.89], [2.18, 2.18, 16.89], [2.18, 0.0, 18.39], [0.0, 2.18, 19.38], [2.18, 0.0, 21.58], [4.37, 2.16, 22.56], [4.37, 21.83, 24.12], [2.18, 2.14, 24.04], [2.18, 0.02, 25.62], [4.37, 2.26, 26.57], [2.19, 4.37, 7.18], [0.0, 6.55, 8.22], [4.37, 4.37, 9.71], [2.18, 6.55, 9.71], [2.18, 4.37, 11.2], [0.0, 6.55, 12.19], [2.18, 4.37, 14.4], [0.0, 6.55, 15.39], [0.0, 4.37, 16.89], [2.18, 6.55, 16.89], [2.18, 4.37, 18.39], [0.0, 6.55, 19.38], [2.18, 4.37, 21.58], [4.37, 6.57, 22.59], [4.37, 4.34, 23.98], [2.18, 6.59, 24.05], [2.18, 4.34, 25.43], [4.37, 6.4, 26.43], [2.19, 8.74, 7.18], [0.0, 10.92, 8.22], [4.37, 8.73, 9.71], [2.18, 10.92, 9.71], [2.18, 8.74, 11.2], [0.0, 10.92, 12.19], [2.18, 8.74, 14.4], [0.0, 10.92, 15.39], [0.0, 8.74, 16.89], [2.18, 10.92, 16.89], [2.18, 8.74, 18.39], [0.0, 10.92, 19.38], [2.18, 8.74, 21.58], [0.0, 10.91, 22.6], [0.0, 8.76, 24.15], [2.18, 10.91, 24.14], [2.18, 8.7, 25.66], [0.0, 10.98, 26.76], [2.19, 13.11, 7.18], [0.0, 15.29, 8.22], [4.37, 13.1, 9.71], [2.18, 15.29, 9.71], [2.18, 13.11, 11.2], [0.0, 15.29, 12.19], [2.18, 13.11, 14.4], [0.0, 15.29, 15.39], [0.0, 13.11, 16.89], [2.18, 15.29, 16.89], [2.18, 13.11, 18.39], [0.0, 15.29, 19.38], [2.18, 13.11, 21.58], [4.37, 15.29, 22.58], [0.0, 13.08, 24.08], [2.18, 15.29, 24.01], [2.18, 13.16, 25.57], [4.37, 15.4, 26.32], [2.19, 17.48, 7.18], [0.0, 19.66, 8.22], [4.37, 17.47, 9.71], [2.18, 19.66, 9.71], [2.18, 17.48, 11.2], [0.0, 19.66, 12.19], [2.18, 17.48, 14.4], [0.0, 19.66, 15.39], [0.0, 17.48, 16.89], [2.18, 19.66, 16.89], [2.18, 17.48, 18.39], [0.0, 19.66, 19.38], [2.18, 17.48, 21.58], [4.37, 19.68, 22.55], [0.0, 17.53, 24.0], [2.18, 19.7, 24.08], [2.18, 17.48, 25.46], [4.37, 19.56, 26.73], [2.18, 15.91, 48.04], [2.18, 18.32, 48.83], [4.37, 19.05, 47.55], [4.37, 21.82, 47.5], [4.37, 15.44, 44.98], [4.37, 18.12, 45.02], [2.18, 19.05, 43.82], [2.18, 21.74, 43.83], [2.18, 15.41, 41.35], [2.18, 18.1, 41.34], [4.37, 19.05, 40.14], [4.37, 21.74, 40.16], [4.37, 15.41, 37.68], [4.37, 18.1, 37.66], [2.18, 19.05, 36.47], [2.18, 21.74, 36.48], [2.18, 15.41, 34.0], [2.18, 18.1, 33.99], [4.37, 19.06, 32.79], [4.37, 21.76, 32.79], [-0.0, 15.32, 30.21], [4.37, 18.09, 30.28], [2.18, 19.43, 29.58], [2.18, 0.09, 29.06], [2.18, 8.63, 48.04], [2.18, 11.04, 48.83], [4.37, 11.76, 47.55], [4.37, 14.54, 47.5], [4.37, 8.16, 44.98], [4.37, 10.84, 45.02], [2.18, 11.77, 43.82], [2.18, 14.46, 43.83], [2.18, 8.13, 41.35], [2.18, 10.82, 41.34], [4.37, 11.77, 40.14], [4.37, 14.46, 40.16], [4.37, 8.13, 37.68], [4.37, 10.82, 37.66], [2.18, 11.77, 36.47], [2.18, 14.46, 36.48], [2.18, 8.13, 34.0], [2.18, 10.82, 33.99], [4.37, 11.86, 32.92], [4.37, 14.52, 32.79], [4.37, 8.15, 30.38], [4.36, 10.85, 30.47], [2.18, 12.05, 29.72], [2.18, 14.49, 29.0], [2.18, 1.35, 48.04], [2.18, 3.76, 48.83], [4.37, 4.48, 47.55], [4.37, 7.26, 47.5], [4.37, 0.88, 44.98], [4.37, 3.56, 45.02], [2.18, 4.48, 43.82], [2.18, 7.17, 43.83], [2.18, 0.84, 41.35], [2.18, 3.53, 41.34], [4.37, 4.48, 40.14], [4.37, 7.17, 40.16], [4.37, 0.84, 37.68], [4.37, 3.53, 37.66], [2.18, 4.48, 36.47], [2.18, 7.17, 36.48], [2.18, 0.84, 34.0], [2.18, 3.53, 33.99], [4.37, 4.48, 32.83], [4.37, 7.16, 32.85], [-0.0, 0.88, 30.26], [4.37, 3.66, 30.28], [2.18, 5.03, 29.74], [2.18, 7.5, 29.09]], "largest_force_eV_per_A": 0.043}, "run_times": ["structure search with the learned potential PET-MAD and D3 (162 atoms): 179 s on 16 vCPUs (AMD EPYC).", "r²SCAN+rVV10 potentials and edges of a bulk crystal in our DFT code, 2 runs (4 to 6 atoms): 5 to 6 s each on 16 vCPUs (AMD EPYC).", "HSE06 band edges of a bulk crystal in our DFT code, 2 runs (4 to 6 atoms): 6 to 26 s each on 16 vCPUs (AMD EPYC, Intel Xeon).", "r²SCAN+rVV10 relaxation of a slab in our DFT code, 3 runs (72 to 162 atoms): 89 to 1,126 s each on 16 vCPUs (Intel Xeon).", "r²SCAN+rVV10 single point of a slab in our DFT code, 3 runs (72 to 162 atoms): 146 to 649 s each on 16 vCPUs (Intel Xeon)."]}